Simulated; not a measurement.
{"formula": "YIrSbO", "space_group": "P4/nmm", "property": "plasma frequency and Fermi velocity", "method": {"name": "r²SCAN", "program": "The DFT code and BoltzTraP2 26.3.1", "known_error": "In our tests on 28 metals, its plasma frequencies missed the measured ones by 13% in the median and were mostly too high, most of all in the magnets Fe and FeSn, at 1.7 and 2.6 times the measured."}, "notes": ["BoltzTraP2 interpolated the bands from 354 irreducible k-points. The sums over the Fermi surface are at 300 K, without spin–orbit coupling. The plasma frequency is Drude's, unscreened. All electrons are taken to have one mean free path λ, which isn't calculated. Correlations that make electrons heavier are left out."], "structure": {"origin_choice": 2, "cell": {"a": 4.107, "c": 8.704}, "sites": [["Y", "2c", 0.25, 0.25, 0.3844], ["Ir", "2a", 0.75, 0.25, 0], ["Sb", "2c", 0.25, 0.25, 0.8181], ["O", "2b", 0.75, 0.25, 0.5]], "relaxed_in": "r²SCAN", "starting_structure": "a guess, made by putting other elements into a known structure and scaling its cell"}, "values": {"plasma_frequency_eV": 3.27, "rms_fermi_velocity_1e5_m_per_s": 4.92, "resistivity_times_mean_free_path_1e-16_ohm_m2": 23.7, "lowest_plasma_frequency_eV": 0.98, "highest_plasma_frequency_eV": 3.94, "resistivity_times_mean_free_path_along_best_axis_1e-16_ohm_m2": 16.4, "resistivity_times_mean_free_path_along_worst_axis_1e-16_ohm_m2": 218}, "ground_state": {"method": "r²SCAN", "program": "dft", "energy_above_hull_meV_per_atom": 154, "magnetic_order": "none"}, "notes_on_the_results": {"notes": ["The plasma frequency is 3.94 eV in the ab plane and 0.98 along c, with a root mean square of 3.27. On their own k-mesh, these sums have 0.31 states per eV and atom at the Fermi level.", "The resistivity times λ is 16.4 × 10⁻¹⁶ Ω m² in the ab plane and 218 along c, with a harmonic mean of 23.7."]}, "run_times": {"this_property": ["r²SCAN single point with band energies, 2 runs (8 atoms, 294 k-points): 14 s (bands at 60 k-points) and 22 s (bands at 147 k-points) on 4 vCPUs (Intel Xeon).", "r²SCAN single point with band energies, 3 runs (8 atoms, 294 k-points): from 10 s (bands at 320 k-points) to 15 s (bands at 354 k-points) on 16 vCPUs (Intel Xeon), summing to 37 s.", "BoltzTraP2, band interpolation and Boltzmann transport, 3 runs (8 atoms, 2 bands): from 3 s (60 irreducible k-points) to 3 s (354 irreducible k-points) on 4 vCPUs (Intel Xeon), summing to 9 s.", "Together these used 13 vCPU-minutes."]}}